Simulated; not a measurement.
{"material": "a (110) superlattice of perovskite BaTiO₃ and BaSnO₃, with 2 and 2 planes of cations in turn, stress-free", "wanted": "its energy against competing phases", "series": ["a (110) superlattice of perovskite BaTiO₃ and another oxide, with 2 and 2 planes of cations in turn, stress-free: that oxide changes", "a (hkl) superlattice of perovskite BaTiO₃ and BaSnO₃, with 2 and 2 planes of cations in turn, stress-free: the layers' plane changes", "a (110) superlattice of perovskite BaTiO₃ and BaSnO₃, stress-free: the number of planes of each changes"], "method": "Plane-wave PAW DFT in VASP 6.6.1 (a patched build, r10), at 0 K and without spin, in a neutral periodic cell, Ba₈Ti₄Sn₄O₂₄. It has a cutoff of 600 eV, mostly the GW potentials, a correction for Pulay stress, and 8 k-points, moved a quarter of a step off Γ. The learned potential PET-MAD searched for distortions from 34 shaken starts, and PBEsol relaxed its lowest 2 minima and went on from the lowest. Each functional relaxed the atoms and the lattice itself, and went on downhill wherever a vibration at Γ was unstable, alone or with a strain, whose stiffness was taken from the learned potential. So only distortions with this cell's period were tried. Each other phase has its own search and relaxations, in a cell and on a k-mesh of its own. HSE06's energies are for the r²SCAN+rVV10 structures, as PBEsol's on a fine k-mesh plus the hybrid's change from it on a coarse one.", "definitions": "A formula unit is that of the undoped host, BaTiO₃, with its share of any added or missing atoms. Energies have no zero-point or thermal part, and no surfaces. A cell's framework is the bonds of the cations on Ti's sites, up to 1.3 times each one's mean length. The cell counts as its phase while it keeps most of the ideal framework's bonds, gains few others, and keeps roughly its shape, so it may be tilted, distorted, or rebuilt around a dopant. Coordinations are Hoppe's effective ones. Other compounds of these elements, which weren't tried, may lie lower.", "known_errors": ["These energies have no check against measurements for such oxides.", "No superlattice has a check against measurements.", "In four cases, finer k-meshes moved these energies by up to 1.5 meV per formula unit (6% of that difference), and HSE06's by up to 4 meV (1% of that one).", "The learned potential slightly favours polar forms. Of the first 135 cells that were searched again from another seed, two ended lower, by 1 and 4 meV per formula unit. "], "a_formula_unit_could_split_into": {"perovskite BaTiO₃": 0.5, "perovskite BaSnO₃": 0.5}, "its energy over the compounds into which it could split, in meV per formula unit": {"r²SCAN+rVV10": 0.7, "PBEsol": 0.3, "LDA": 2.0, "HSE06": 1.1, "methods_agree_on_the_sign": "too close to tell"}, "each_phase_in_r²SCAN+rVV10": {"perovskite": {"space_group": "Pma2", "a_b_c_A": [4.04, 4.04, 4.114], "volume_per_formula_unit_A3": 67.15, "mean_bond_A_and_coordination": {"Ba": [2.872, 11.9], "Ti": [1.953, 5.2], "Sn": [2.059, 6.0]}, "framework's_bonds": {"ideal": 48, "lost": 0, "new": 0}, "largest_shift_from_an_ideal_site_A": 0.17, "HSE06_gap_eV": 3.91}, "perovskite BaTiO₃": {"space_group": "R3m", "a_b_c_A": [4.005, 4.005, 4.007], "volume_per_formula_unit_A3": 64.27, "mean_bond_A_and_coordination": {"Ba": [2.829, 11.9], "Ti": [1.952, 5.1]}, "framework's_bonds": {"ideal": 24, "lost": 0, "new": 0}, "largest_shift_from_an_ideal_site_A": 0.19, "HSE06_gap_eV": 3.87}, "perovskite BaSnO₃": {"space_group": "Pm-3m", "a_b_c_A": [4.121, 4.121, 4.121], "volume_per_formula_unit_A3": 69.98, "mean_bond_A_and_coordination": {"Ba": [2.914, 12.0], "Sn": [2.06, 6.0]}, "framework's_bonds": {"ideal": 24, "lost": 0, "new": 0}, "largest_shift_from_an_ideal_site_A": 0.0, "HSE06_gap_eV": 2.63}}, "run_times": ["a search with the learned potential PET-MAD, 3 runs (20 to 40 atoms): 73 to 174 s each on 16 vCPUs (AMD EPYC).", "PBEsol relaxation in VASP, 3 runs (40 atoms): 246 to 470 s each on 32 vCPUs (AMD EPYC).", "PBEsol forces on displaced atoms in VASP, 3 runs (40 atoms): 1,978 to 2,549 s each on 32 vCPUs (AMD EPYC).", "r²SCAN+rVV10 relaxation in VASP (40 atoms): 2,003 s on 32 vCPUs (AMD EPYC).", "PBEsol permittivity and Born charges by perturbation theory in VASP, 2 runs (40 atoms): 2,336 to 3,134 s each on 32 vCPUs (AMD EPYC).", "r²SCAN+rVV10 forces on displaced atoms in VASP, 4 runs (40 atoms): 917 to 1,410 s each on 32 vCPUs (AMD EPYC, Intel Xeon).", "r²SCAN+rVV10 relaxation under constant forces in VASP (40 atoms): 996 s on 32 vCPUs (AMD EPYC).", "r²SCAN+rVV10 levels on a fine mesh in VASP (40 atoms): 510 s on 32 vCPUs (AMD EPYC).", "PBEsol relaxation under constant forces in VASP (40 atoms): 228 s on 32 vCPUs (Intel Xeon).", "PBEsol levels on a fine mesh in VASP, 2 runs (40 atoms): 331 to 453 s each on 32 vCPUs (AMD EPYC).", "LDA relaxation in VASP (40 atoms): 436 s on 32 vCPUs (AMD EPYC).", "LDA forces on displaced atoms in VASP, 3 runs (40 atoms): 349 to 1,443 s each on 32 vCPUs (AMD EPYC).", "LDA permittivity and Born charges by perturbation theory in VASP (40 atoms): 3,039 s on 32 vCPUs (Intel Xeon).", "LDA relaxation under constant forces in VASP (40 atoms): 487 s on 32 vCPUs (AMD EPYC).", "LDA levels on a fine mesh in VASP (40 atoms): 573 s on 32 vCPUs (AMD EPYC).", "HSE06 single point in VASP, 3 runs (20 to 40 atoms): 410 to 648 s each on 32 vCPUs (AMD EPYC).", "dielectric-dependent hybrid single point in VASP (40 atoms): 859 s on 32 vCPUs (AMD EPYC).", "PBEsol relaxation in VASP, 7 runs (20 atoms): 140 to 409 s each on 16 vCPUs (AMD EPYC, Intel Xeon).", "PBEsol forces on displaced atoms in VASP, 4 runs (20 atoms): 578 to 845 s each on 16 vCPUs (AMD EPYC).", "r²SCAN+rVV10 relaxation in VASP, 2 runs (20 atoms): 628 to 1,662 s each on 16 vCPUs (AMD EPYC).", "PBEsol permittivity and Born charges by perturbation theory in VASP, 2 runs (20 atoms): 1,086 to 1,120 s each on 16 vCPUs (AMD EPYC, Intel Xeon).", "r²SCAN+rVV10 forces on displaced atoms in VASP, 4 runs (20 atoms): 716 to 1,218 s each on 16 vCPUs (AMD EPYC).", "LDA relaxation in VASP, 2 runs (20 atoms): 174 to 349 s each on 16 vCPUs (AMD EPYC, Intel Xeon).", "LDA forces on displaced atoms in VASP, 2 runs (20 atoms): 438 to 547 s each on 16 vCPUs (AMD EPYC).", "PBEsol levels on a fine mesh in VASP, 2 runs (20 atoms): 127 to 291 s each on 16 vCPUs (AMD EPYC, Intel Xeon)."]}